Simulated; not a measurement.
{"formula": "Ca2HfS4", "space_group": "Cmmm", "property": "effective masses", "method": {"name": "r²SCAN without spin–orbit coupling or phonons, as the bare bands' conductivity masses, averaged over each edge's carriers at 300 K", "program": "The DFT code and BoltzTraP2 26.3.1", "known_error": "In our tests against HSE06 with spin–orbit coupling, r²SCAN's mean masses were 8% off for the electrons of 12 semiconductors and 13% off for the holes of nine, which were mostly too light."}, "notes": ["A carrier's mass is the harmonic mean over directions.", "The distance to the next band is the least at one k-point, among the states within 0.1 eV of the edge.", "The remaining notes are on the crystal's structure and ground state.", "The gap in r²SCAN is typically 20 to 30% too narrow, by our tests."], "values": {"electron_mass_mₑ": 0.56, "electron_masses_by_direction_mₑ": {"along c": 0.27, "along a": 0.96, "along b": 2.0}, "electron_density_of_states_mass_mₑ": 0.81, "effective_density_of_conduction_states_at_300_K_per_cm3": 1.8e+19, "conduction_bottom_at": "Γ", "distance_to_the_next_conduction_band_eV": 0.47, "hole_mass_mₑ": 0.7, "hole_masses_by_direction_mₑ": {"along c": 0.34, "along b": 1.4, "along a": 1.6}, "hole_density_of_states_mass_mₑ": 0.88, "effective_density_of_valence_states_at_300_K_per_cm3": 2.1e+19, "valence_top_at": "Γ", "distance_to_the_next_valence_band_eV": 0.03}, "structure": {"cell": {"a": 8.13, "b": 11.184, "c": 3.828}, "sites": [["Ca", "4e", 0.25, 0.25, 0], ["Hf", "2c", 0.5, 0, 0.5], ["S", "4g", 0.286, 0, 0], ["S", "4j", 0, 0.2713, 0.5]], "relaxed_in": "r²SCAN", "starting_structure": "a guess, made by putting other elements into another crystal's structure, and relaxing or resizing it with learned potentials"}, "ground_state": {"method": "r²SCAN", "program": "dft", "energy_above_hull_meV_per_atom": 4, "magnetic_order": "none"}, "run_times": {"this_property": ["r²SCAN single point with band energies, 2 runs (7 atoms, 54 k-points): 12 s (bands at 63 k-points) and 17 s (bands at 140 k-points) on 4 vCPUs (AMD EPYC).", "r²SCAN single point with band energies, 4 runs (7 atoms, 54 k-points): from 6 s (bands at 235 k-points) to 7 s (bands at 320 k-points) on 16 vCPUs (AMD EPYC), summing to 27 s.", "BoltzTraP2, band interpolation and Boltzmann transport (7 atoms, 4 bands, 662 irreducible k-points): 25 s on 4 vCPUs (Intel Xeon).", "Together these used 11 vCPU-minutes."]}}